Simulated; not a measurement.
{"material": "amorphous Si₇₇Al₂₃ oxynitride with 8% N", "family": "silicate, aluminate and oxynitride glasses", "design": {"Al": 23, "Mg": 0, "Sr": 0, "La": 0, "Y": 0, "Sc": 0, "Ta": 0, "Ti": 0, "nitrogen": 8}, "nominal_atomic_percent": {"Si": 27.38, "Al": 8.18, "O": 59.29, "N": 5.16}, "method": "One small cell of this glass, which a learned potential quenched from the melt. r²SCAN in the DFT code relaxed the atoms without spin, in a cell whose volume the potential had set, and HSE06 was run on the result. A gap lies between a cell's highest filled and lowest empty levels at Γ, so tail and defect states count. The formation energy is from the elements' crystals and O₂ and N₂ molecules, with no correction. The quench is many orders of magnitude faster than any real melt's, and the glass has no hydrogen or pores, so a deposited film may be denser or lighter. This composition may crystallise, unmix or lose nitrogen when it is really melted.", "check_against_measurements": "None of these values has been checked against measurements.", "atoms_in_the_cell": {"Al": 7, "N": 5, "O": 47, "Si": 22}, "shows_crystalline_order": false, "formation_energy_ev_per_atom": -2.698, "r2scan_gap_ev": 4.486, "hse06_gap_ev": 5.445, "relaxation": {"converged": true, "steps": 7, "energy_change_ev": -0.13, "largest_force_left_ev_per_angstrom": 0.016}, "structure_from_the_learned_potential": {"cubic_cell_side_angstrom": 10.452, "positions_angstrom": {"Al": [[7.925, 3.501, 9.626], [4.507, 1.32, 7.353], [8.722, 7.642, 2.887], [1.417, 8.851, 4.024], [7.17, 10.351, 3.861], [9.474, 10.386, 5.876], [9.602, 5.729, 0.351]], "N": [[8.433, 1.264, 3.54], [5.229, 5.825, 0.512], [0.394, 5.274, 1.674], [7.922, 5.107, 10.345], [2.707, 6.647, 9.683]], "O": [[6.053, 5.614, 8.384], [2.551, 3.649, 5.441], [10.272, 9.601, 7.13], [8.987, 7.467, 6.56], [8.128, 2.027, 0.012], [6.934, 7.609, 9.9], [8.175, 0.564, 8.244], [0.851, 5.282, 4.426], [0.186, 0.31, 1.87], [8.893, 5.83, 3.284], [8.188, 9.833, 0.15], [4.502, 8.436, 5.037], [1.983, 8.599, 5.616], [6.861, 5.348, 5.747], [2.708, 4.29, 0.448], [3.787, 8.047, 7.554], [5.533, 10.229, 3.443], [4.22, 0.929, 9.037], [2.889, 9.207, 3.107], [0.195, 5.383, 9.459], [8.417, 9.374, 2.85], [3.484, 6.062, 2.128], [6.329, 7.59, 6.7], [7.783, 3.181, 7.954], [2.362, 0.732, 0.481], [0.931, 7.156, 7.706], [8.016, 3.82, 4.337], [5.279, 7.865, 2.583], [0.01, 10.1, 4.346], [4.339, 5.483, 6.41], [7.833, 9.608, 5.472], [4.13, 9.0, 10.196], [0.638, 2.709, 0.789], [7.576, 7.327, 4.332], [8.776, 1.662, 6.041], [9.415, 8.064, 9.106], [0.075, 2.789, 4.576], [3.685, 0.062, 6.464], [1.995, 3.427, 2.89], [10.326, 0.71, 9.784], [6.168, 1.351, 6.73], [0.17, 7.622, 3.334], [4.077, 2.989, 7.349], [2.136, 9.445, 9.018], [8.966, 7.396, 1.085], [6.198, 5.453, 3.116], [2.137, 4.805, 7.727]], "Si": [[7.438, 5.394, 4.204], [9.558, 0.133, 3.02], [8.696, 0.688, 9.787], [5.138, 6.301, 2.19], [10.086, 8.097, 7.623], [0.803, 1.127, 0.591], [3.261, 10.395, 9.828], [0.12, 5.947, 3.173], [3.208, 8.172, 9.071], [3.451, 8.949, 6.203], [1.449, 3.954, 1.436], [7.624, 7.977, 5.842], [8.917, 2.533, 4.539], [7.591, 1.75, 7.282], [6.547, 6.014, 9.89], [5.828, 6.007, 6.825], [4.468, 8.98, 3.49], [1.46, 5.933, 8.657], [3.313, 4.239, 6.763], [3.494, 5.724, 0.47], [8.336, 8.277, 10.263], [1.395, 3.736, 4.36]]}}, "structure_relaxed_by_dft": {"cubic_cell_side_angstrom": 10.452, "positions_angstrom": {"Al": [[7.928, 3.505, 9.628], [4.493, 1.305, 7.337], [8.732, 7.667, 2.907], [1.447, 8.827, 4.033], [7.159, 10.367, 3.857], [9.476, 10.392, 5.867], [9.594, 5.723, 0.353]], "N": [[8.452, 1.259, 3.578], [5.213, 5.856, 0.507], [0.364, 5.237, 1.687], [7.915, 5.116, 10.338], [2.685, 6.656, 9.693]], "O": [[6.051, 5.61, 8.381], [2.556, 3.65, 5.44], [10.28, 9.626, 7.133], [8.993, 7.5, 6.547], [8.192, 2.046, 0.019], [6.928, 7.622, 9.885], [8.158, 0.578, 8.263], [0.819, 5.267, 4.435], [0.188, 0.332, 1.867], [8.858, 5.84, 3.28], [8.184, 9.851, 0.154], [4.49, 8.427, 5.042], [1.979, 8.57, 5.626], [6.872, 5.353, 5.745], [2.703, 4.305, 0.441], [3.777, 8.028, 7.559], [5.521, 10.228, 3.457], [4.25, 0.915, 9.029], [2.902, 9.173, 3.102], [0.188, 5.362, 9.461], [8.433, 9.399, 2.841], [3.477, 6.073, 2.136], [6.343, 7.584, 6.716], [7.709, 3.178, 7.97], [2.384, 0.706, 0.473], [0.917, 7.147, 7.715], [8.021, 3.81, 4.334], [5.293, 7.857, 2.594], [0.037, 10.094, 4.339], [4.358, 5.47, 6.401], [7.836, 9.619, 5.468], [4.115, 8.987, 10.192], [0.668, 2.698, 0.772], [7.551, 7.364, 4.322], [8.79, 1.682, 6.073], [9.418, 8.073, 9.104], [0.083, 2.785, 4.567], [3.658, 0.057, 6.452], [1.995, 3.444, 2.892], [10.345, 0.692, 9.78], [6.166, 1.332, 6.698], [0.156, 7.592, 3.339], [4.093, 2.992, 7.346], [2.163, 9.466, 8.963], [8.95, 7.409, 1.088], [6.181, 5.437, 3.109], [2.146, 4.808, 7.727]], "Si": [[7.41, 5.372, 4.2], [9.579, 0.148, 3.024], [8.719, 0.694, 9.784], [5.122, 6.303, 2.192], [10.092, 8.115, 7.621], [0.838, 1.112, 0.571], [3.284, 10.387, 9.802], [0.087, 5.915, 3.181], [3.195, 8.174, 9.071], [3.446, 8.938, 6.214], [1.462, 3.947, 1.431], [7.623, 7.988, 5.838], [8.929, 2.541, 4.568], [7.561, 1.744, 7.29], [6.542, 6.026, 9.886], [5.831, 6.006, 6.825], [4.475, 8.967, 3.506], [1.456, 5.923, 8.662], [3.326, 4.234, 6.766], [3.479, 5.741, 0.478], [8.329, 8.292, 10.258], [1.407, 3.742, 4.364]]}}, "run_times": ["a learned potential's quench at 7 K/ps in LAMMPS, 4 melts to a run, 4 runs (397 to 402 atoms): 2,805 to 4,195 s each on 4 vCPUs (AMD EPYC, Intel Xeon).", "a learned potential's quench of 6 small cells in LAMMPS (79 atoms): 268 s on 4 vCPUs (AMD EPYC).", "r²SCAN relaxation, 6 runs (79 to 81 atoms): 24 to 78 s each on 16 vCPUs (Intel Xeon).", "r²SCAN single point, 6 runs (79 to 81 atoms): 7 to 20 s each on 16 vCPUs (Intel Xeon).", "HSE06 single point, 6 runs (79 to 81 atoms): 25 to 47 s each on 16 vCPUs (Intel Xeon)."]}